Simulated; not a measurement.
{"film": "amorphous In–Ti oxide (In:Ti = 5:1)", "defect": "one H in an oxygen vacancy", "series": "Single H atoms in oxygen vacancies in amorphous In–Ti oxide (In:Ti = 5:1), from site to site", "method": "Plane-wave PAW DFT in our DFT code, at the one k-point (¼, ¼, ¼) and at the film's own fixed lattice. r²SCAN found the structures, with the middle of a smooth cutoff at 330 eV in the searches and then at 540 eV. HSE06, DD-PBE0 and HISS are single points at those structures, at 510 eV. DD-PBE0 has 1/ε∞ = 0.24 of exact exchange, by the film's calculated ε∞, and HISS is a double range-separated hybrid. An even number of electrons was relaxed without spin, and then tested for a lower magnetic state in r²SCAN, but in the hybrids' single points only at saddles with a narrow gap, and where Ti has about a fifth or more of r²SCAN's highest filled level. \"HSE06, relaxed\" is no single point, but has each structure converged again in HSE06. At each charge DFT relaxed starting structures about the site, and for a full shell that stayed there a learned potential proposed more. The lowest form at the site was taken, which needn't be the lowest in the cell. Where hops were searched, it then settled, step by step, into any lower minimum that it reaches with its electrons kept, either over less than 0.2 eV or, if that minimum is no hop away, by a way no higher than its lowest hop. Values are for the settled form unless they say otherwise. No search was made for single electrons on one or two Ti ions, which r²SCAN may not hold. Only forms with the H on metal were searched, and a hydroxyl beside trapped electrons may lie lower, as one did by 1.1 eV in r²SCAN in a cell of amorphous SnO₂. Further electrons count as the defect's if a metal within 4.2 Å of the H has a good share of them, so their trap may be a new bond beside it. Some starts at −1 moved metals, an O or the H by 1 to 3 Å to make room for one, and how fast such a form arises is unknown. The learned potential followed up only the first round of those starts, and only where that gave a new or lower form. A hop moves an O or H by over 1.5 Å to another site, or changes what an H is bonded to. It keeps any trapped electrons at every minimum and saddle on its way, and in r²SCAN has a barrier back of at least 0.15 eV. Its barrier is r²SCAN's highest saddle over the start, with no zero-point energy or correction for images. Where it has several, those within 0.1 eV of that one were tested too, and some lower ones, as where its prefactor is large. Its rate adds the waiting time over any of them that lengthens the wait by a quarter or more in some method. An untested one may still be the slowest. A rate is along that one way, and counts no time in any minimum but the start. A hop's end may fall further. A single hop may be undone, so these aren't the activation energies of diffusion. Climbing-image nudged elastic bands (NEBs) ran towards the likeliest neighbouring minima. A saddle was sought at each hump, and any that converged was relaxed down both sides, until saddles, or NEBs with no hump, joined the two ends, or a few rounds had run. The lowest hops found are given, with each sort of end in turn. Rates are from harmonic transition-state theory with quantum modes and no thermal expansion, times Skodje and Truhlar's tunnelling factor for a parabolic barrier. A prefactor is one saddle's rate divided by exp(−barrier/kT), so it includes the zero-point energy, which the barrier leaves out. Every method's rate has r²SCAN's prefactor, in which any other mode within 15 cm⁻¹ of zero counts as 15. The modes are the whole cell's, at the lower cutoff. Structures and charges are r²SCAN's. A metal counts as bonded to O and to H within 2.65 and 2.45 Å for In and 2.55 and 2.3 Å for Ti. A bond to O is broken or made if it passes that by 0.15 Å on both sides. Coordinates are in Å from the O, the vacant site, the H or the middle of two H.", "film's_making": "The film is modelled by 6 cubic and periodic cells of 155 atoms, with no surface and no hydrogen of their own. They're fully oxidised (In at +3, Ti at +4), so no cation dopes them, and they have no carriers. A learned potential cooled each from a melt, at 30 K/ps from 1,900 to 700 K, at no pressure. Its cations began mixed at random, and cells so small can't show whether they would separate. 1 more of this film's cells was dropped for beginning to crystallise. r²SCAN relaxed the cells to zero pressure, though a cube keeps a shear stress, mostly of 1 to 2 GPa, and aged them: it put a vacancy (neutral, and +2) or a proton at each O, or a hydride beside each metal atom, relaxed, undid that and relaxed again, and kept forms that were over 0.04 eV lower with no O–O or metal–metal bond. A wider search can still find lower ones. A sputtered or ALD film isn't made so, and its structure may differ.", "known_errors": "A random sample of defects was repeated, across some tens of amorphous oxides of In or Sn with various other cations. At the same structures, 55 r²SCAN barriers differed in VASP by 0.04 eV (root mean square; 5% of their mean). Against the RPA at the same structures, 227 barriers differed by 14% of their mean in r²SCAN, 8% in HSE06, 7% in DD-PBE0 and 18% in HISS (root mean squares). On average r²SCAN's were 7% lower, and HISS's 7% higher. The following tests are of the same methods in amorphous In–Ga–Zn oxides, and not in this film. At 34 sites r²SCAN's search was repeated with twice the effort and another seed. Of their 50 lowest barriers, 37 stayed within 0.05 eV. The rest moved by a median of 24%, and three several-fold, mostly as the defect began in another form. At the full cutoff and with opposite finite differences, 12 hops' r²SCAN prefactors moved by 0.08 of a decade (root mean square; 20%), but the harmonic approximation itself wasn't tested. Converged again in cells eight times as large, in r²SCAN at the lower cutoff, 61 barriers moved by 0.10 eV (root mean square; 12% of their mean), and most where the defect rearranges the film widely. Nine more had saddles whose filled level lay over r²SCAN's conduction edge or within 0.3 eV of it, and at least four of those ionised. Even with their electrons kept at the defect, the nine fell by 25% on average (17% in HSE06 at those structures), and two by over 75%.", "lab_check": "Nothing that this method gives for defects in this film has been checked against measurements. Against six measured amorphous oxides with Sn or Mg, HSE06's gaps were on average 31% too narrow, and HISS's and DD-PBE0's 12 and 15% off (root mean squares). What follows is of the same method in oxides of In, Ga and Zn alone. We found no measured barrier or rate that is known to be this defect's, so these values are unchecked. Models of films' anneals and transistors' drift that were built on like calculations have missed their tests against measurements.", "cell": {"atoms": "In50 Ti10 O95", "side_Å": 12.6, "film's_density_g/cm³": 6.37}, "site": "cell 4, site 86 (In3), an O that was chosen at random, apart from its cell's others", "charges": [{"charge": "+1", "start": {"vacant_O_site_in_the_perfect_film": {"its_metals_(and_how_many_O_each_has)": "In at 2.04 Å (6 O), In at 2.09 Å (6 O), In at 2.12 Å (6 O)", "Bader_charge_e": -1.28, "electron's_potential_energy_over_the_mean_at_O_eV": 0.48}, "hydrogen_is": "H on metal", "hydrogen": [{"nearest_O_Å": 2.688, "its_metals": "In at 1.93 Å (5 O), In at 2.24 Å (5 O), In at 2.25 Å (5 O)", "Bader_charge_e": -0.48}]}, "search": "36 relaxations at neighbouring places, 37 NEBs and 46 saddles", "hops": [{"hop": "from H on metal to a hydroxyl", "saddles_on_the_way": 1, "H_moves_Å": [2.16], "film's_change": {"furthest_move": "In by 0.40 Å", "bonds_broken": "1 In–O", "bonds_made": "1 In–O"}, "saddle": {"its_unstable_mode_moves_most": "H", "hydrogen": [{"nearest_O_Å": 1.545, "its_metals": "In at 1.92 Å (5 O)", "Bader_charge_e": -0.07}], "atoms_within_3.5_Å_of_the_moving_H_xyz": "H 0.00 0.00 0.00; O 1.48 -0.17 0.39; In -1.52 0.10 1.18; In 1.62 1.78 1.25; O -0.61 2.13 1.60; O 0.02 -0.75 2.70; In 2.25 -1.01 -1.43; O 1.14 0.33 -2.63; In -1.18 2.76 -0.37; O 1.13 2.83 -0.50; In -1.20 0.32 -2.84; In 1.65 -2.05 1.73; O -2.16 -1.87 1.65; O 0.91 -2.65 -1.77; O -1.57 -1.69 -2.59", "imaginary_wavenumber_cm⁻¹": 1164}, "end": {"hydrogen_is": "a hydroxyl", "hydrogen": [{"nearest_O_Å": 0.975, "next_O_Å": 2.54, "between_those_O_Å": 2.78, "nearest_O's_metals": "In at 2.23 Å (5 O), In at 2.25 Å (6 O), In at 2.50 Å (7 O)", "Bader_charge_e": 0.52}], "trapped_electrons": {"of_the_highest_filled_level": "In with 5 O has 21% (and gains 0.79 e), In with 5 O has 9% (and gains 0.29 e)", "closest_of_those_metals": "In–In at 2.86 Å, against 3.13 in the perfect film"}}, "end_over_the_start_eV": {"r²SCAN": -0.05, "HSE06": -0.11, "DD-PBE0": -0.11, "HISS": 0.05, "HSE06, relaxed": -0.11}, "barrier_eV": {"r²SCAN": 1.15, "HSE06": 1.23, "DD-PBE0": 1.22, "HISS": 1.46, "HSE06, relaxed": 1.24}, "barrier's_range_across_methods": {"eV": 0.31, "percent_of_their_mean": 25}, "zero-point_change_eV": -0.06, "rates": {"100 °C": {"prefactor_THz": 86.0, "log10_of_the_rate_per_second": {"r²SCAN": -1.5, "HSE06": -2.7, "DD-PBE0": -2.6, "HISS": -5.8, "HSE06, relaxed": -2.8}, "range_in_decades": 4.2, "H's_rate_over_D's": 2.7}, "250 °C": {"prefactor_THz": 39.0, "log10_of_the_rate_per_second": {"r²SCAN": 2.5, "HSE06": 1.8, "DD-PBE0": 1.8, "HISS": -0.5, "HSE06, relaxed": 1.6}, "range_in_decades": 3.0, "H's_rate_over_D's": 1.8}, "400 °C": {"prefactor_THz": 29.0, "log10_of_the_rate_per_second": {"r²SCAN": 4.9, "HSE06": 4.3, "DD-PBE0": 4.3, "HISS": 2.5, "HSE06, relaxed": 4.2}, "range_in_decades": 2.3, "H's_rate_over_D's": 1.6}}}, {"hop": "from H on metal to a hydroxyl", "saddles_on_the_way": 1, "H_moves_Å": [2.54], "film's_change": {"furthest_move": "In by 0.93 Å", "move_over_0.5_Å": "2 In, 2 O and 1 Ti", "bonds_broken": "3 In–O and 1 Ti–O", "bonds_made": "3 In–O"}, "saddle": {"its_unstable_mode_moves_most": "H", "hydrogen": [{"nearest_O_Å": 1.545, "its_metals": "In at 1.94 Å (4 O), In at 2.30 Å (5 O)", "Bader_charge_e": -0.07}], "atoms_within_3.5_Å_of_the_moving_H_xyz": "H 0.00 0.00 0.00; O -0.31 -0.68 -1.35; In 0.41 0.72 1.75; In -0.01 1.32 -1.89; O 2.14 -1.78 -0.75; O -0.61 -0.80 2.79; In -2.96 0.20 0.01; O -2.16 -1.92 0.73; O 2.35 1.25 -1.57; Ti 0.99 -2.12 -2.04; In -0.34 -2.67 1.62; O -2.13 1.64 -1.64; O 2.69 0.63 1.57; O -2.52 0.85 1.94; O -0.16 -3.22 -0.78; In -1.88 -2.34 -1.57; In 3.42 -0.13 -0.38", "imaginary_wavenumber_cm⁻¹": 970}, "end": {"hydrogen_is": "a hydroxyl", "hydrogen": [{"nearest_O_Å": 0.967, "next_O_Å": 2.33, "between_those_O_Å": 2.7, "nearest_O's_metals": "In at 2.16 Å (5 O), Ti at 2.19 Å (5 O), In at 2.33 Å (6 O)", "Bader_charge_e": 0.54}], "trapped_electrons": {"of_the_highest_filled_level": "In with 3 O has 25% (and gains 0.91 e), In with 5 O has 7% (and gains 0.20 e)", "closest_of_those_metals": "In–In at 3.28 Å, against 4.07 in the perfect film"}}, "end_over_the_start_eV": {"r²SCAN": -0.22, "HSE06": -0.24, "DD-PBE0": -0.25, "HISS": -0.02, "HSE06, relaxed": -0.24}, "barrier_eV": {"r²SCAN": 1.21, "HSE06": 1.32, "DD-PBE0": 1.31, "HISS": 1.58, "HSE06, relaxed": 1.31}, "barrier's_range_across_methods": {"eV": 0.37, "percent_of_their_mean": 28}, "zero-point_change_eV": -0.11, "rates": {"100 °C": {"prefactor_THz": 8200.0, "log10_of_the_rate_per_second": {"r²SCAN": -0.4, "HSE06": -1.9, "DD-PBE0": -1.7, "HISS": -5.5, "HSE06, relaxed": -1.7}, "range_in_decades": 5.0, "H's_rate_over_D's": 2.2}, "250 °C": {"prefactor_THz": 4000.0, "log10_of_the_rate_per_second": {"r²SCAN": 3.9, "HSE06": 2.9, "DD-PBE0": 3.0, "HISS": 0.4, "HSE06, relaxed": 3.0}, "range_in_decades": 3.6, "H's_rate_over_D's": 1.7}, "400 °C": {"prefactor_THz": 3000.0, "log10_of_the_rate_per_second": {"r²SCAN": 6.4, "HSE06": 5.6, "DD-PBE0": 5.7, "HISS": 3.6, "HSE06, relaxed": 5.7}, "range_in_decades": 2.8, "H's_rate_over_D's": 1.5}}, "notes": ["Its prefactor is unusually large, as the modes are much softer at the saddle. The harmonic rate may be too high."]}, {"hop": "H moves among the metals", "saddles_on_the_way": 1, "H_moves_Å": [3.55], "film's_change": {"furthest_move": "O by 0.54 Å", "move_over_0.5_Å": "1 O", "bonds_made": "1 In–O"}, "saddle": {"its_unstable_mode_moves_most": "H", "hydrogen": [{"nearest_O_Å": 2.363, "its_metals": "In at 1.98 Å (5 O), In at 2.37 Å (6 O)", "Bader_charge_e": -0.45}], "atoms_within_3.5_Å_of_the_moving_H_xyz": "H 0.00 0.00 0.00; In 1.07 -1.65 0.13; O -0.84 -2.09 -0.71; In -2.28 -0.65 -0.02; O 2.48 -0.05 0.12; O 0.06 2.55 0.17; In 1.79 0.83 -1.70; O -0.21 0.93 -2.48; O 0.76 -1.58 2.21; In -1.21 1.97 1.71; O -1.94 0.04 2.17; O -2.49 1.53 -0.12; In 1.99 0.24 2.27; In -1.19 2.59 -1.52; O -2.52 -0.79 -2.26; O 0.47 1.57 3.07", "imaginary_wavenumber_cm⁻¹": 201}, "end": {"hydrogen_is": "H on metal", "hydrogen": [{"nearest_O_Å": 2.477, "its_metals": "In at 1.84 Å (6 O), In at 2.41 Å (5 O)", "Bader_charge_e": -0.44}]}, "end_over_the_start_eV": {"r²SCAN": 1.98, "HSE06": 1.84, "DD-PBE0": 1.85, "HISS": 1.78, "HSE06, relaxed": 1.84}, "barrier_eV": {"r²SCAN": 2.14, "HSE06": 2.12, "DD-PBE0": 2.12, "HISS": 2.23, "HSE06, relaxed": 2.13}, "barrier's_range_across_methods": {"eV": 0.1, "percent_of_their_mean": 5}, "zero-point_change_eV": -0.02, "rates": {"100 °C": {"prefactor_THz": 53.0, "log10_of_the_rate_per_second": {"r²SCAN": -15.2, "HSE06": -15.0, "DD-PBE0": -14.9, "HISS": -16.3, "HSE06, relaxed": -15.1}, "range_in_decades": 1.4, "H's_rate_over_D's": 1.2}, "250 °C": {"prefactor_THz": 54.0, "log10_of_the_rate_per_second": {"r²SCAN": -6.9, "HSE06": -6.7, "DD-PBE0": -6.7, "HISS": -7.7, "HSE06, relaxed": -6.8}, "range_in_decades": 1.0, "H's_rate_over_D's": 1.2}, "400 °C": {"prefactor_THz": 54.0, "log10_of_the_rate_per_second": {"r²SCAN": -2.3, "HSE06": -2.2, "DD-PBE0": -2.2, "HISS": -2.9, "HSE06, relaxed": -2.3}, "range_in_decades": 0.8, "H's_rate_over_D's": 1.1}}}]}], "note_on_the_runs": "A run of rough relaxations has up to four, with the time of all and the steps of the longest.", "run_times": ["rough r²SCAN relaxations of a search, in our DFT code, 9 runs (155 atoms): 440 to 2,219 s each on 4 vCPUs (AMD EPYC, Intel Xeon).", "rough r²SCAN bands, with their saddles and descents, in our DFT code, 37 runs (155 atoms): 484 to 7,025 s each on 4 vCPUs (AMD EPYC, AMD EPYC 9755, Intel Xeon).", "r²SCAN saddle search and single point, in our DFT code, 3 runs (155 atoms): 354 to 451 s each on 8 vCPUs (AMD EPYC, AMD EPYC 9755).", "single points in HSE06, DD-PBE0, HISS, with the search for lower states, in our DFT code, 6 runs (155 atoms): 41 to 144 s each on one H100.", "HSE06 saddle search and single point, in our DFT code, 3 runs (155 atoms): 31 to 44 s each on one H100.", "r²SCAN relaxation and single point, in our DFT code, 3 runs (155 atoms): 295 to 394 s each on 8 vCPUs (AMD EPYC 9755).", "HSE06 relaxation and single point, in our DFT code, 3 runs (155 atoms): 25 to 34 s each on one H100.", "the whole cell's rough r²SCAN force constants, by finite differences, in our DFT code, 4 runs (155 atoms): 138 to 283 s each on one H100."]}